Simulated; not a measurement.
{"material": "P-3m1 HfS₂(0001) on P6₃mc AlN(0001)A", "family": "junctions of semiconductors and insulators", "design": {"substrate": "AlN", "film": "HfS2", "fit": 1}, "method": "One abrupt interface between two stoichiometric slabs in vacuum, at 0 K, with the film strained to the substrate. Indices are on the axes of each space group's standard setting. Each crystal was relaxed beforehand in r²SCAN+rVV10 in VASP. The learned potential PET-MAD ranked its faces and endings, and with D3 chose the arrangement, and but for magnetic metals and some other magnets set the film's thinning and inner displacements and each slab's far face, which DFT holds as they are. r²SCAN+rVV10 in our DFT code (PAW, 480 eV, dipole correction) relaxed up to 6 Å on each side of the interface, and the same atoms of each slab alone, for up to three pairs of endings. The values are those of the pair with the highest work of separation less the cost of its two cuts, which is the potential's less what the bare slabs gain in DFT. Band edges are those of the unstrained bulk crystals in HSE06, plus any spin–orbit shift from r²SCAN in VASP, lined up by the atoms' potentials in each slab's middle, and followed to the interface along any field there.", "check_against_measurements": {"summary": "The valence offsets were compared with published measurements on 103 pairs, whatever face was measured, and the conduction offsets on 40, many of them derived from measured gaps. They were 0.91 and 0.93 eV off (root mean square). Half of the valence offsets were within 0.38 eV, but 19 missed by over 1 eV, and the worst by 3.9 eV. Sorted afterwards, those with a face that is said to be made neutral by a partly filled plane, or with a warning of a field, did no better than predicting no change, and those with a gap of over 6 eV were about 1.2 eV off. The work and the dipole are unchecked. About a fifth of the library was added after this comparison: most of its magnets, ordered alloys and semimetals, every crystal of over 24 atoms, and those with Pr, Nd or a noble gas.", "properties": {"valence offset": {"bar": "missed, with a mean error in a change of 0.92 eV, against a bar of 0.35 and 1.76 for predicting no change", "least_change_taken_as_resolved": "0.95 eV"}, "conduction offset": {"bar": "missed, with a mean error in a change of 0.70 eV, against a bar of 0.35 and 1.42 for predicting no change", "least_change_taken_as_resolved": "0.95 eV"}}}, "warnings": ["Nothing tests how far the two crystals would react in time, or whether this interface could be grown. Other faces, endings or oxygen contents can give very different values."], "caution": "Some of these results are doubtful; see the notes after them.", "substrate": {"formula": "AlN", "space_group": "P6_3mc", "lattice_lengths_A": [3.102, 3.102, 4.972], "face": "(0001)A", "cells_in_the_ending": 4, "outer_planes_before_relaxing": "N, Al₄ at 1.9 Å, N₄ at 2.5 Å", "on_the_relaxed_bare_face": "each element's outermost atom lies at a depth of 0.0 Å for N and 1.1 Å for Al", "hse06_gap_eV": 5.64, "r2scan_rvv10_gap_without_spin_orbit_coupling_eV": 4.88, "spin_orbit_coupling_included": false, "bare_ionisation_energy_eV": 8.2, "bare_electron_affinity_eV": 2.55}, "film": {"formula": "HfS2", "space_group": "P-3m1", "lattice_lengths_A": [3.63, 3.63, 5.885], "face": "(0001)", "cells_in_the_ending": 1, "outer_planes_before_relaxing": "S, Hf at 1.4 Å, S at 2.9 Å", "on_the_relaxed_bare_face": "each element's outermost atom lies at a depth of 0.0 Å for S and 1.5 Å for Hf", "note": "The lattice lengths are the unstrained crystal's, and the bare levels the strained film's.", "hse06_gap_eV": 1.85, "r2scan_rvv10_gap_without_spin_orbit_coupling_eV": 1.33, "spin_orbit_coupling_included": true, "bare_ionisation_energy_eV": 6.77, "bare_electron_affinity_eV": 4.92}, "fit": "3 cells of HfS₂(0001) on 4 of AlN(0001)A, with [01-10] along [11-20], in 33.3 Å² and 108 atoms; the film is strained by −1.3% and −1.3% in the plane and +0.8% along its normal", "values": {"valence_offset_eV": 2.75, "conduction_offset_eV": -1.05, "work_of_separation_J_per_m2": 1.11, "shortest_distance_across_A": 1.69, "interface_dipole_eV": 1.32, "alignment": "straddling (type I), with the lower conduction edge in HfS₂ and the higher valence edge in HfS₂"}, "standard_errors": {"valence_offset_eV": 0.2, "conduction_offset_eV": 0.2, "interface_dipole_eV": 0.2}, "definitions": {"valence_offset_eV": "The film's valence edge less the substrate's.", "conduction_offset_eV": "The film's conduction edge less the substrate's.", "work_of_separation_J_per_m2": "The energy to part the interface into two relaxed slabs, with the film still strained.", "shortest_distance_across_A": "The shortest distance between an atom of the substrate and one of the film.", "interface_dipole_eV": "How far joining raises the film's levels against the substrate's, from where a common vacuum level puts them.", "standard_errors": "Rough allowances for tied endings, a field in a slab, charge in r²SCAN's bands or a semimetal's gap on the k-mesh. They aren't statistical, and leave out the method's own error."}, "search": ["the learned potential PET-MAD, with D3's dispersion, relaxed 32 placings of 2 pairs of endings, and has a work of separation of 1.63 J/m² for this one", "AlN(0001)A is made neutral by a partly filled outer plane, and ends, before relaxing and in 4 cells of its face, in N, Al₄ at 1.9 Å, N₄ at 2.5 Å", "HfS₂ ends, before relaxing and in one cell of its face, in S, Hf at 1.4 Å, S at 2.9 Å"], "other_endings": ["in the same DFT with AlN ending in Al₃, N₄ at 0.6 Å, Al₄ at 2.5 Å, which ranks 0.14 J/m² behind: valence offset +0.07 eV, conduction offset −3.73 eV, dipole +1.02 eV and work of separation 0.69 J/m², with a bare ionisation energy of 5.82 eV for AlN and S–Al nearest across (its joined cell's furthest atom, of Al, moved 0.19 Å; less sure, for a field in a slab, next to no gap in the joined cell and states deep in a bare slab's gap)"], "bonding": "shortest distance across 1.69 Å (S–N, the film's atom first); contacts within 1.17 times their covalent radii and 0.7 Å of both atoms' shortest: S–N 3.0 per nm² at 1.69 Å, Hf–N 3.0 per nm² at 2.05 Å, S–Al 9.0 per nm² at 2.34–2.37 Å", "structure": {"cell_A": [[6.203, 0.0, 0.0], [-3.102, 5.372, 0.0], [0.0, 0.0, 57.6]], "symbols": "N N N Al Al Al Al N N N N Al Al Al Al N N N N Al Al Al Al N N N N Al Al Al Al N N N N Al Al Al Al N N N N Al Al Al Al N N N N Al Al Al Al N N N N Al Al Al Al N N N N Al Al Al Al N S Hf S S Hf S S Hf S S Hf S S Hf S S Hf S S Hf S S Hf S S Hf S S Hf S S Hf S S Hf S", "substrate_atoms": 72, "positions_from_the_learned_potential_A": [[3.12, 3.59, 7.17], [1.55, 0.87, 7.17], [-0.03, 3.59, 7.17], [1.55, 4.23, 7.7], [2.89, 1.91, 7.7], [-1.55, 4.48, 7.62], [0.21, 1.91, 7.7], [1.55, 4.5, 9.56], [3.12, 1.78, 9.56], [-1.55, 4.48, 9.59], [-0.02, 1.78, 9.56], [4.65, 0.89, 10.16], [3.13, 3.59, 10.13], [1.55, 0.87, 10.13], [-0.03, 3.59, 10.13], [4.65, 0.9, 12.03], [3.1, 3.58, 12.03], [1.55, 0.9, 12.03], [0.0, 3.58, 12.03], [1.55, 4.48, 12.62], [3.1, 1.79, 12.62], [-1.55, 4.48, 12.62], [0.0, 1.79, 12.62], [1.55, 4.48, 14.51], [3.1, 1.79, 14.51], [-1.55, 4.48, 14.51], [0.0, 1.79, 14.51], [4.65, 0.9, 15.1], [3.1, 3.58, 15.1], [1.55, 0.9, 15.1], [0.0, 3.58, 15.1], [4.65, 0.9, 17.0], [3.1, 3.58, 17.0], [1.55, 0.9, 17.0], [0.0, 3.58, 17.0], [1.55, 4.48, 17.59], [3.1, 1.79, 17.59], [-1.55, 4.48, 17.59], [0.0, 1.79, 17.59], [1.55, 4.48, 19.49], [3.1, 1.79, 19.49], [-1.55, 4.48, 19.49], [0.0, 1.79, 19.49], [4.65, 0.9, 20.08], [3.1, 3.58, 20.08], [1.55, 0.9, 20.08], [0.0, 3.58, 20.08], [4.65, 0.9, 21.97], [3.1, 3.58, 21.97], [1.55, 0.9, 21.97], [0.0, 3.58, 21.97], [1.55, 4.48, 22.56], [3.1, 1.79, 22.56], [-1.55, 4.48, 22.56], [0.0, 1.79, 22.56], [1.55, 4.49, 24.48], [3.1, 1.79, 24.49], [-1.55, 4.46, 24.47], [0.01, 1.79, 24.47], [4.66, 0.92, 25.03], [3.09, 3.59, 25.01], [1.55, 0.87, 25.0], [0.01, 3.58, 25.02], [4.67, 0.96, 26.98], [3.06, 3.58, 26.97], [1.56, 0.83, 26.9], [0.03, 3.58, 26.97], [1.54, 4.53, 27.48], [3.06, 1.78, 27.42], [-1.55, 4.42, 27.45], [0.06, 1.79, 27.53], [0.54, 1.75, 29.33], [3.73, 1.72, 50.43], [-0.41, 1.71, 48.97], [1.65, 5.3, 47.52], [3.73, 1.72, 44.51], [-0.41, 1.72, 43.05], [1.66, 5.3, 41.59], [3.73, 1.72, 38.57], [-0.41, 1.72, 37.12], [1.66, 5.3, 35.66], [3.77, 1.72, 32.76], [-0.45, 1.73, 31.13], [1.52, 5.04, 29.8], [0.62, 3.51, 50.43], [2.69, 3.5, 48.97], [1.65, 1.72, 47.52], [0.62, 3.51, 44.51], [2.69, 3.51, 43.05], [1.66, 1.72, 41.59], [0.62, 3.51, 38.57], [2.69, 3.51, 37.12], [1.66, 1.72, 35.66], [0.58, 3.41, 32.72], [2.73, 3.54, 31.45], [2.18, 1.74, 29.66], [-2.48, 5.3, 50.43], [-0.41, 5.3, 48.97], [-1.45, 3.51, 47.52], [-2.48, 5.3, 44.51], [-0.41, 5.3, 43.05], [-1.44, 3.51, 41.59], [-2.48, 5.3, 38.57], [-0.41, 5.3, 37.12], [-1.44, 3.51, 35.66], [0.59, 0.06, 32.72], [-0.38, 5.29, 31.44], [-1.59, 3.77, 29.79]], "relaxed_positions_A": [[3.12, 3.59, 7.17], [1.55, 0.87, 7.17], [-0.03, 3.59, 7.17], [1.55, 4.23, 7.7], [2.89, 1.91, 7.7], [-1.55, 4.48, 7.62], [0.21, 1.91, 7.7], [1.55, 4.5, 9.56], [3.12, 1.78, 9.56], [-1.55, 4.48, 9.59], [-0.02, 1.78, 9.56], [4.65, 0.89, 10.16], [3.13, 3.59, 10.13], [1.55, 0.87, 10.13], [-0.03, 3.59, 10.13], [4.65, 0.9, 12.03], [3.1, 3.58, 12.03], [1.55, 0.9, 12.03], [0.0, 3.58, 12.03], [1.55, 4.48, 12.62], [3.1, 1.79, 12.62], [-1.55, 4.48, 12.62], [0.0, 1.79, 12.62], [1.55, 4.48, 14.51], [3.1, 1.79, 14.51], [-1.55, 4.48, 14.51], [0.0, 1.79, 14.51], [4.65, 0.9, 15.1], [3.1, 3.58, 15.1], [1.55, 0.9, 15.1], [0.0, 3.58, 15.1], [4.65, 0.9, 17.0], [3.1, 3.58, 17.0], [1.55, 0.9, 17.0], [0.0, 3.58, 17.0], [1.55, 4.48, 17.59], [3.1, 1.79, 17.59], [-1.55, 4.48, 17.59], [0.0, 1.79, 17.59], [1.55, 4.48, 19.49], [3.1, 1.79, 19.49], [-1.55, 4.48, 19.49], [0.0, 1.79, 19.49], [4.65, 0.9, 20.08], [3.1, 3.58, 20.08], [1.55, 0.9, 20.08], [0.0, 3.58, 20.08], [4.65, 0.9, 21.97], [3.1, 3.58, 21.97], [1.55, 0.9, 21.97], [0.0, 3.58, 21.97], [1.55, 4.48, 22.56], [3.1, 1.79, 22.56], [-1.55, 4.48, 22.56], [0.0, 1.79, 22.56], [1.55, 4.49, 24.47], [3.1, 1.8, 24.47], [-1.55, 4.46, 24.46], [0.01, 1.79, 24.47], [4.66, 0.91, 25.05], [3.09, 3.59, 25.05], [1.55, 0.87, 25.02], [0.01, 3.58, 25.05], [4.66, 0.95, 26.97], [3.06, 3.59, 26.97], [1.56, 0.82, 26.9], [0.03, 3.59, 26.96], [1.54, 4.53, 27.55], [3.06, 1.78, 27.48], [-1.55, 4.42, 27.54], [0.06, 1.78, 27.55], [0.53, 1.73, 29.32], [3.71, 1.7, 50.54], [-0.43, 1.69, 49.08], [1.64, 5.28, 47.62], [3.71, 1.7, 44.62], [-0.42, 1.7, 43.16], [1.64, 5.28, 41.7], [3.71, 1.7, 38.68], [-0.42, 1.7, 37.22], [1.64, 5.28, 35.76], [3.82, 1.69, 32.8], [-0.36, 1.69, 31.16], [1.54, 5.01, 29.84], [0.61, 3.49, 50.54], [2.68, 3.48, 49.08], [1.64, 1.7, 47.62], [0.61, 3.49, 44.62], [2.68, 3.49, 43.16], [1.64, 1.7, 41.7], [0.61, 3.49, 38.68], [2.68, 3.49, 37.22], [1.64, 1.7, 35.76], [0.54, 3.45, 32.76], [2.66, 3.44, 31.49], [2.19, 1.72, 29.68], [-2.49, 5.28, 50.54], [-0.43, 5.27, 49.08], [-1.46, 3.49, 47.62], [-2.49, 5.28, 44.62], [-0.42, 5.28, 43.16], [-1.46, 3.49, 41.7], [-2.49, 5.28, 38.68], [-0.42, 5.28, 37.22], [-1.46, 3.49, 35.76], [0.57, -0.05, 32.76], [-0.43, 5.35, 31.46], [-1.58, 3.75, 29.82]], "largest_force_eV_per_A": 0.068}, "notes_on_the_results": {"warnings": ["The slab of AlN carries a field, by which its levels are put 1.33 eV lower at the interface than in its middle. The values are less sure for that.", "Alone, the slab of AlN has states deep in its gap, as a face that isn't fully reconstructed does. Its bare levels, the dipole and the work may therefore be far from a real surface's, and so may the line-up where the crystals hardly bond.", "The joined cell has next to no gap in r²SCAN, so the offsets depend on how the states there are filled.", "Alone, the slab of AlN has rearranged, moving an atom of N by 1.9 Å. Its bare levels are that slab's, and the work is measured against it."]}, "run_times": ["structure search with the learned potential PET-MAD and D3 (108 atoms): 376 s on 16 vCPUs (AMD EPYC).", "r²SCAN+rVV10 potentials and edges of a bulk crystal in our DFT code, 2 runs (3 to 4 atoms): 4 to 5 s each on 16 vCPUs (AMD EPYC).", "HSE06 band edges of a bulk crystal in our DFT code, 2 runs (3 to 4 atoms): 8 s each on 16 vCPUs (AMD EPYC, Intel Xeon).", "r²SCAN+rVV10 relaxation of a slab in our DFT code, 5 runs (36 to 108 atoms): 44 to 589 s each on 16 vCPUs (AMD EPYC).", "r²SCAN+rVV10 single point of a slab in our DFT code, 5 runs (36 to 108 atoms): 27 to 101 s each on 16 vCPUs (AMD EPYC, Intel Xeon)."]}